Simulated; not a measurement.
{"formula": "UH2Te", "space_group": "Pmmn", "property": "effective masses", "method": {"name": "r²SCAN without spin–orbit coupling or phonons, as the bare bands' conductivity masses, averaged over each edge's carriers at 300 K", "program": "The DFT code and BoltzTraP2 26.3.1"}, "notes": ["A carrier's mass is the harmonic mean over directions.", "The distance to the next band is the least at one k-point, among the states within 0.1 eV of the edge.", "The masses are averaged over magnetic domains.", "The moments are held in their order, which a real crystal may have lost at 300 K. Another order, even of nearly the same energy, can halve or double a heavy mass.", "The magnetic cell is 4 times as large as the crystal's primitive cell. That folds the bands, so the next band can be the same one, brought from another wavevector.", "In reality an actinide's 5f bands are much changed by spin–orbit coupling and by correlation, which are left out, so the figures for any edge that is made of them are only a rough guide.", "The remaining notes are on the crystal's structure and ground state.", "A partly filled 5f shell has several states in r²SCAN, and a calculation can end in one that is up to 0.1 eV per atom above the lowest, with another gap and another ranking of the magnetic orders.", "The ground state's moments on uranium are the spins alone, without the orbital moments that spin–orbit coupling brings. The real moments on uranium, and their order, may be quite different, or they may vanish.", "r²SCAN puts the filled 5f levels of uranium too high and the empty ones too low, so the real gap may be much wider than r²SCAN's.", "r²SCAN can choose the wrong magnetic order, or give one to a crystal that really has none."], "caution": "Some of these results are doubtful; see the notes after them.", "values": {"electron_mass_mₑ": 5.8, "electron_masses_by_direction_mₑ": {"along b": 3.4, "along a": 6.9, "along c": 12}, "electron_density_of_states_mass_mₑ": 6.7, "effective_density_of_conduction_states_at_300_K_per_cm3": 4.3e+20, "distance_to_the_next_conduction_band_of_its_spin_eV": 0.07, "hole_mass_mₑ": 0.45, "hole_masses_by_direction_mₑ": {"along b": 0.26, "along c": 0.44, "along a": 1.7}, "hole_density_of_states_mass_mₑ": 0.51, "effective_density_of_valence_states_at_300_K_per_cm3": 9.2e+18, "distance_to_the_next_valence_band_of_its_spin_eV": 0.12}, "structure": {"origin_choice": 2, "cell": {"a": 3.858, "b": 6.008, "c": 5.294}, "sites": [["U", "2a", 0.25, 0.25, 0.1256], ["H", "4e", 0.25, 0.5556, 0.894], ["Te", "2b", 0.25, 0.75, 0.3788]], "relaxed_in": "r²SCAN", "starting_structure": "a guess, made by putting other elements into another crystal's structure, and relaxing or resizing it with learned potentials"}, "ground_state": {"method": "r²SCAN", "program": "dft", "energy_above_hull_meV_per_atom": 21, "magnetic_order": "antiferromagnetic"}, "notes_on_the_results": {"notes": ["The gap of these bands, 0.27 eV, is well under HSE06's, 1.07, so a light band's mass is probably too light.", "The remaining notes are on the crystal's structure and ground state.", "In its magnetic order, a distortion shifts atoms by up to 0.04 Å, which is averaged out in the structure that is given."], "on_the_method": {"known_error": "We have no test on magnets or on bands as narrow as its electrons', whose masses depend strongly on the functional, and whose real carriers often hop as small polarons."}}, "run_times": {"this_property": ["r²SCAN single point with band energies, 6 runs (32 atoms, 192 k-points, spin-polarised): from 1.9 min (bands at 39 k-points) to 4.4 min (bands at 232 k-points) on 16 vCPUs (Intel Xeon), summing to 23 min.", "BoltzTraP2, band interpolation and Boltzmann transport (32 atoms, 28 bands, 627 irreducible k-points): 28 s on 4 vCPUs (Intel Xeon).", "Together these used 6.1 vCPU-hours."]}}